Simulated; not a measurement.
{"formula": "Cs2TlF5", "space_group": "C2/m", "property": "effective masses", "method": {"name": "r²SCAN without spin–orbit coupling or phonons, as the bare bands' conductivity masses, averaged over each edge's carriers at 300 K", "program": "Our DFT code and BoltzTraP2 26.3.1", "known_error": "We have no test on bands as narrow as its holes', whose masses depend strongly on the functional, and whose real carriers often hop as small polarons, while in our tests the electrons' masses of 12 semiconductors were 8% off HSE06's."}, "notes": ["A carrier's mass is the harmonic mean over directions.", "The distance to the next band is the least at one k-point, among the states within 0.1 eV of the edge.", "A density-of-states mass gives the effective density of states at 300 K, and can lie under the conductivity mass where a band isn't parabolic.", "Spin–orbit coupling on its heavy atoms can change the masses markedly.", "Values are capped at 50 mₑ. A heavier mass is only rough, and the interpolation's noise can make it far too light.", "The remaining notes are on the crystal's structure and ground state.", "The gap of a halide in r²SCAN is typically 25 to 35% too narrow, by our tests."], "caution": "Some of these results are doubtful; see the notes after them.", "structure": {"cell": {"a": 14.717, "b": 6.436, "c": 8.101, "beta": 119.4}, "sites": [["Cs", "4i", 0.0274, 0, 0.7618], ["Cs", "4i", 0.3278, 0, 0.7205], ["Tl", "4i", 0.3181, 0, 0.2243], ["F", "4e", 0.25, 0.25, 0], ["F", "4i", 0.1678, 0, 0.2081], ["F", "4i", 0.4422, 0, 0.1605], ["F", "8j", 0.1296, 0.2538, 0.5705]], "relaxed_in": "r²SCAN", "starting_structure": "a guess, made by putting other elements into another crystal's structure, and relaxing or resizing it with learned potentials"}, "values": {"electron_mass_mₑ": 0.86, "electron_masses_by_direction_mₑ": {"along b": 0.64, "at 3° from the normal to the bc plane": 0.97, "at 3° from c": 1.1}, "electron_density_of_states_mass_mₑ": 0.85, "effective_density_of_conduction_states_at_300_K_per_cm3": 2e+19, "conduction_bottom_at": "Γ", "distance_to_the_next_conduction_band_eV": 1.53, "hole_mass_mₑ": 41, "hole_masses_by_direction_mₑ": {"at 14° from the normal to the bc plane": 32, "along b": 33, "at 14° from c": "over 50"}, "hole_density_of_states_mass_mₑ": 24, "effective_density_of_valence_states_at_300_K_per_cm3": 2.9e+21, "valence_top_at": "Γ", "distance_to_the_next_valence_band_eV": 0.0}, "ground_state": {"method": "r²SCAN", "program": "our DFT code", "energy_above_hull_meV_per_atom": 0, "magnetic_order": "none"}, "notes_on_the_results": {"notes": ["Holes, whose edge lies at Γ: 32.2 mₑ at 14° from the normal to the bc plane, 32.9 along b and 83 at 14° from c, with a harmonic mean of 40.8. Their density-of-states mass, with all bands and valleys, is 23.9 mₑ. At the edge's own wavevector, the next band lies 0.04 eV lower. Among the states within 0.1 eV of the edge, that vertical distance falls to zero.", "A check of the slopes at some points suggests that the interpolation makes the holes about 9% too heavy.", "The remaining notes are on the crystal's structure and ground state.", "An estimate puts this formula's other structure higher. It rests on a stored DFT result in ABINIT's r²SCAN, shifted by a fit to the scale of our DFT code's r²SCAN. Only the shift depends on a structure that a learned potential relaxed."]}, "run_times": {"this_property": ["Our DFT code, r²SCAN single point with band energies, 5 runs (16 atoms, 36 k-points): from 8 s (bands at 157 k-points) to 28 s (bands at 320 k-points) on 16 vCPUs, summing to 71 s.", "BoltzTraP2, band interpolation and Boltzmann transport (16 atoms, 8 bands, 415 irreducible k-points): 10 s on 4 vCPUs (AMD EPYC).", "Together these used 20 vCPU-minutes."]}}